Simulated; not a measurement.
{"series": "Adsorption of HNMe2 on bare oxides", "what_changes": "the oxide", "about": "These values are gathered from the members' own records, and the series may have further members that aren't given here. A pair of members is compared in the methods that have both. The methods disagree on it if two put it in opposite orders, each by more than any stated margin, and it's otherwise too close to tell if one is within that margin. Signs are counted likewise. A percentage is null where the mean size is within the margin. Agreement between methods doesn't show that they're right.", "quantities": [{"quantity": "adsorption energy, in eV", "methods_and_checks": ["Plane-wave PAW DFT, with one adsorbate in a periodic slab's cell. A learned potential proposed the poses, r²SCAN+rVV10 relaxed the best, and the other functionals took its lowest structure, which they relaxed again on metals and left as it was elsewhere, so another form may be lower in them. Each value is for the lowest structure found in which the adsorbate stays whole, counted from the clean slab and the free adsorbate, and is negative for binding. A member that reacted in every start, or in effect in its lowest structure, is missing. Reactions weren't searched for and no barrier was calculated, so a member with no remark on a lower product may be only metastable too. Members can also differ in their cell, as each one's coverage shows, and unlike surfaces in their slab's thickness and in how fully they're ended."], "members": [{"member": "bare MgO(100)", "note": "0.7 per nm²; N bonded to the surface's Mg at 2.28 Å", "r²SCAN+rVV10": -0.85, "rev-vdW-DF2": -0.72, "RPBE-D3": -0.88, "HSE06-D3": -0.93, "ωB97M-V": -0.86}, {"member": "bare α-Al₂O₃(0001)", "note": "0.7 per nm²; N bonded to the surface's Al at 1.96 Å", "r²SCAN+rVV10": -2.2, "rev-vdW-DF2": -2.02, "RPBE-D3": -1.97, "HSE06-D3": -2.25, "ωB97M-V": -2.2}, {"member": "bare α-quartz SiO₂(0001), closed by siloxane bridges", "note": "0.7 per nm²; no bond to the surface; its class is unchecked against measurements", "r²SCAN+rVV10": -0.31, "rev-vdW-DF2": -0.28, "RPBE-D3": -0.33, "HSE06-D3": -0.33, "ωB97M-V": -0.33}, {"member": "bare anatase TiO₂(101)", "note": "0.9 per nm²; N bonded to the surface's Ti at 2.29 Å", "r²SCAN+rVV10": -1.51, "rev-vdW-DF2": -1.35, "RPBE-D3": -1.36, "HSE06-D3": -1.51, "ωB97M-V": -1.54}, {"member": "bare NiO(100)", "note": "0.7 per nm²; N bonded to the surface's Ni at 2.08 Å; its class is unchecked against measurements", "r²SCAN+rVV10": -1.32, "rev-vdW-DF2": -1.24, "RPBE-D3": -1.23, "HSE06-D3": -1.17}, {"member": "bare Cu₂O(111)", "note": "0.8 per nm²; N bonded to the surface's Cu at 1.93 Å; counted from another form of the clean slab, 0.11 eV below its first in r²SCAN+rVV10", "r²SCAN+rVV10": -1.88, "rev-vdW-DF2": -1.7, "RPBE-D3": -1.88, "HSE06-D3": -1.94, "ωB97M-V": -2.02}, {"member": "bare wurtzite ZnO(10-10)", "note": "0.7 per nm²; N bonded to the surface's Zn at 2.04 Å, hydrogen-bonded", "r²SCAN+rVV10": -1.75, "rev-vdW-DF2": -1.6, "RPBE-D3": -1.7, "HSE06-D3": -1.69, "ωB97M-V": -1.71}, {"member": "bare β-Ga₂O₃(010)", "note": "0.7 per nm²; N bonded to the surface's Ga at 2.01 Å, hydrogen-bonded; counted from a metastable form of the clean slab", "r²SCAN+rVV10": -2.33, "rev-vdW-DF2": -2.08, "RPBE-D3": -1.95, "HSE06-D3": -2.24, "ωB97M-V": -2.32}, {"member": "bare bixbyite Y₂O₃(111)", "note": "0.5 per nm²; N bonded to the surface's Y at 2.56 Å", "r²SCAN+rVV10": -1.25, "rev-vdW-DF2": -1.13, "RPBE-D3": -1.14, "HSE06-D3": -1.3, "ωB97M-V": -1.29}, {"member": "bare monoclinic ZrO₂(-111)", "note": "0.8 per nm²; N bonded to the surface's Zr at 2.40 Å", "r²SCAN+rVV10": -1.57, "rev-vdW-DF2": -1.42, "RPBE-D3": -1.39, "HSE06-D3": -1.58, "ωB97M-V": -1.63}, {"member": "bare α-MoO₃(010)", "note": "0.8 per nm²; no bond to the surface; its own record has a doubt", "r²SCAN+rVV10": -0.45, "rev-vdW-DF2": -0.46, "RPBE-D3": -0.41, "HSE06-D3": -0.18}, {"member": "bare bixbyite In₂O₃(111)", "note": "0.6 per nm²; N bonded to the surface's In at 2.33 Å", "r²SCAN+rVV10": -1.43, "rev-vdW-DF2": -1.21, "RPBE-D3": -1.13, "HSE06-D3": -1.39, "ωB97M-V": -1.43}, {"member": "bare rutile SnO₂(110)", "note": "0.8 per nm²; N bonded to the surface's Sn at 2.24 Å, hydrogen-bonded", "r²SCAN+rVV10": -2.39, "rev-vdW-DF2": -2.12, "RPBE-D3": -1.95, "HSE06-D3": -2.36, "ωB97M-V": -2.48}, {"member": "bare hexagonal La₂O₃(0001)", "note": "0.8 per nm²; N bonded to the surface's La at 2.72 Å", "r²SCAN+rVV10": -0.89, "rev-vdW-DF2": -0.8, "RPBE-D3": -0.79, "HSE06-D3": -0.97, "ωB97M-V": -0.92}, {"member": "bare monoclinic HfO₂(-111)", "note": "0.8 per nm²; N bonded to the surface's Hf at 2.37 Å", "r²SCAN+rVV10": -1.68, "rev-vdW-DF2": -1.5, "RPBE-D3": -1.46, "HSE06-D3": -1.67, "ωB97M-V": -1.74}, {"member": "bare monoclinic WO₃(001)", "note": "0.9 per nm²; N bonded to the surface's W at 2.39 Å", "r²SCAN+rVV10": -1.66, "rev-vdW-DF2": -1.41, "RPBE-D3": -1.31, "HSE06-D3": -1.44, "ωB97M-V": -1.67}], "agreement": {"margin": 0.05, "all methods": {"on_each_member's_sign": {"agree": 16, "disagree": 0}, "on_each_pair's_order": {"agree": 105, "disagree": 6, "too_close_to_tell": 9}}, "rev-vdW-DF2 against r²SCAN+rVV10": {"on_each_member's_sign": {"agree": 16, "disagree": 0}, "on_each_pair's_order": {"agree": 115, "disagree": 0, "too_close_to_tell": 5}, "mean_difference": 0.152, "mean_absolute_difference_as_percent_of_the_mean_size": 10.4, "mean_absolute_difference_in_changes_between_members_as_percent_of_their_mean_size": 12.7}, "RPBE-D3 against r²SCAN+rVV10": {"on_each_member's_sign": {"agree": 16, "disagree": 0}, "on_each_pair's_order": {"agree": 110, "disagree": 2, "too_close_to_tell": 8}, "mean_difference": 0.162, "mean_absolute_difference_as_percent_of_the_mean_size": 11.5, "mean_absolute_difference_in_changes_between_members_as_percent_of_their_mean_size": 24.1}, "HSE06-D3 against r²SCAN+rVV10": {"on_each_member's_sign": {"agree": 16, "disagree": 0}, "on_each_pair's_order": {"agree": 111, "disagree": 4, "too_close_to_tell": 5}, "mean_difference": 0.0325, "mean_absolute_difference_as_percent_of_the_mean_size": 5.2, "mean_absolute_difference_in_changes_between_members_as_percent_of_their_mean_size": 16.3}, "ωB97M-V against r²SCAN+rVV10": {"on_each_member's_sign": {"agree": 14, "disagree": 0}, "on_each_pair's_order": {"agree": 86, "disagree": 0, "too_close_to_tell": 5}, "mean_difference": -0.0314, "mean_absolute_difference_as_percent_of_the_mean_size": 2.5, "mean_absolute_difference_in_changes_between_members_as_percent_of_their_mean_size": 7.5}}}]}